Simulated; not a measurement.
{"material": "R3m InSe(0001) on Pnma SrGd₂O₄(001)", "family": "junctions of semiconductors and insulators", "design": {"substrate": "SrGd2O4", "film": "InSe R3m", "fit": 1}, "method": "One abrupt interface between two stoichiometric slabs in vacuum, at 0 K, with the film strained to the substrate. Indices are on the axes of each space group's standard setting. Each crystal was relaxed beforehand in r²SCAN+rVV10 in VASP. The learned potential PET-MAD ranked its faces and endings, and with D3 chose the arrangement, and but for magnetic metals and some other magnets set the film's thinning and inner displacements and each slab's far face, which DFT holds as they are. r²SCAN+rVV10 in our DFT code (PAW, 480 eV, dipole correction) relaxed up to 6 Å on each side of the interface, and the same atoms of each slab alone, for up to three pairs of endings. The values are those of the pair with the highest work of separation less the cost of its two cuts, which is the potential's less what the bare slabs gain in DFT. Band edges are those of the unstrained bulk crystals in HSE06, plus any spin–orbit shift from r²SCAN in VASP, lined up by the atoms' potentials in each slab's middle, and followed to the interface along any field there.", "check_against_measurements": {"summary": "The valence offsets were compared with published measurements on 103 pairs, whatever face was measured, and the conduction offsets on 40, many of them derived from measured gaps. They were 0.91 and 0.93 eV off (root mean square). Half of the valence offsets were within 0.38 eV, but 19 missed by over 1 eV, and the worst by 3.9 eV. Sorted afterwards, those with a face that is said to be made neutral by a partly filled plane, or with a warning of a field, did no better than predicting no change, and those with a gap of over 6 eV were about 1.2 eV off. The work and the dipole are unchecked. About a fifth of the library was added after this comparison: most of its magnets, ordered alloys and semimetals, every crystal of over 24 atoms, and those with Pr, Nd or a noble gas.", "properties": {"valence offset": {"bar": "missed, with a mean error in a change of 0.92 eV, against a bar of 0.35 and 1.76 for predicting no change", "least_change_taken_as_resolved": "0.95 eV"}, "conduction offset": {"bar": "missed, with a mean error in a change of 0.70 eV, against a bar of 0.35 and 1.42 for predicting no change", "least_change_taken_as_resolved": "0.95 eV"}}}, "known_limit": "Where our DFT code holds a lanthanide's 4f shell in the core, it uses pslibrary's PAW files with an added f projector. That projector was set by agreement with VASP, so a repeat in VASP isn't wholly independent. Our DFT code often warns that a k-mesh, which is shifted off Γ, lacks the crystal's symmetry. For 107 bulk crystals with that warning, the HSE06 gaps were within 0.1 eV of VASP's. Its effect on the slabs is untested.", "warnings": ["The 4f electrons of Gd are held in the core, as for a trivalent atom, by pslibrary's PAW files with an added f projector that was set by agreement with VASP.", "Only those faces of SrGd₂O₄ that have small cells were tried, so it may have one of lower energy.", "Nothing tests how far the two crystals would react in time, or whether this interface could be grown. Other faces, endings or oxygen contents can give very different values."], "substrate": {"formula": "SrGd2O4", "space_group": "Pnma", "lattice_lengths_A": [10.054, 3.45, 11.98], "face": "(001)", "cells_in_the_ending": 1, "outer_planes_before_relaxing": "O, O at 0.4 Å, Sr at 0.8 Å, Gd₂ at 1.3 Å", "on_the_relaxed_bare_face": "each element's outermost atom lies at a depth of 0.0 Å for O, 0.8 Å for Sr and 0.9 Å for Gd", "hse06_gap_eV": 5.09, "r2scan_rvv10_gap_without_spin_orbit_coupling_eV": 4.07, "spin_orbit_coupling_included": true, "bare_ionisation_energy_eV": 6.23, "bare_electron_affinity_eV": 1.14}, "film": {"formula": "InSe", "space_group": "R3m", "lattice_lengths_A": [4.022, 4.022, 25.297], "face": "(0001)", "cells_in_the_ending": 1, "outer_planes_before_relaxing": "Se, In at 1.3 Å", "on_the_relaxed_bare_face": "each element's outermost atom lies at a depth of 0.0 Å for Se and 1.3 Å for In", "note": "The lattice lengths are the unstrained crystal's, and the bare levels the strained film's.", "hse06_gap_eV": 1.12, "r2scan_rvv10_gap_without_spin_orbit_coupling_eV": 0.8, "spin_orbit_coupling_included": true, "bare_ionisation_energy_eV": 5.66, "bare_electron_affinity_eV": 4.54}, "fit": "5 cells of InSe(0001) on 2 of SrGd₂O₄(001), with [10-10] along [010], in 69.4 Å² and 172 atoms; the film is strained by +0.0% and −0.9% in the plane and +0.5% along its normal", "values": {"valence_offset_eV": 0.74, "conduction_offset_eV": -3.22, "work_of_separation_J_per_m2": 0.38, "shortest_distance_across_A": 2.99, "interface_dipole_eV": 0.18, "alignment": "straddling (type I), with the lower conduction edge in InSe and the higher valence edge in InSe"}, "standard_errors": {}, "definitions": {"valence_offset_eV": "The film's valence edge less the substrate's.", "conduction_offset_eV": "The film's conduction edge less the substrate's.", "work_of_separation_J_per_m2": "The energy to part the interface into two relaxed slabs, with the film still strained.", "shortest_distance_across_A": "The shortest distance between an atom of the substrate and one of the film.", "interface_dipole_eV": "How far joining raises the film's levels against the substrate's, from where a common vacuum level puts them."}, "search": ["the learned potential PET-MAD, with D3's dispersion, relaxed 32 placings, and has a work of separation of 0.54 J/m² for this one", "SrGd₂O₄ ends, before relaxing and in one cell of its face, in O, O at 0.4 Å, Sr at 0.8 Å, Gd₂ at 1.3 Å", "InSe ends, before relaxing and in one cell of its face, in Se, In at 1.3 Å", "the potential has no spin, and was given Y in place of Gd"], "other_endings": [], "bonding": "shortest distance across 2.99 Å (Se–O, the film's atom first); contacts within 1.17 times their covalent radii and 0.7 Å of both atoms' shortest: Se–Gd 1.4 per nm² at 3.37 Å, Se–Sr 2.9 per nm² at 3.54–3.66 Å", "structure": {"cell_A": [[-6.901, 0.0, 0.0], [-3.45, -10.054, 0.0], [0.0, 0.0, 60.48]], "symbols": "O O Sr Gd Gd O O O O Gd Gd Sr O O O O Sr Gd Gd O O O O Gd Gd Sr O O O O Sr Gd Gd O O O O Gd Gd Sr O O O O Sr Gd Gd O O O O Gd Gd Sr O O O O Sr Gd Gd O O O O Gd Gd Sr O O O O Sr Gd Gd O O O O Gd Gd Sr O O O O Sr Gd Gd O O O O Gd Gd Sr O O O O Sr Gd Gd O O O O Gd Gd Sr O O Se In In Se Se In In Se Se In In Se Se In In Se Se In In Se Se In In Se Se In In Se Se In In Se Se In In Se Se In In Se Se In In Se Se In In Se Se In In Se Se In In Se Se In In Se", "substrate_atoms": 112, "positions_from_the_learned_potential_A": [[-6.04, -4.76, 6.67], [-4.31, -7.88, 7.3], [-6.04, -2.56, 7.43], [-4.31, -5.68, 7.59], [-6.04, -9.07, 7.79], [-4.31, -0.7, 7.89], [-4.31, -3.58, 8.91], [-6.04, -6.24, 9.28], [-6.04, -9.35, 9.93], [-4.31, -0.83, 10.31], [-6.04, -4.28, 10.36], [-4.31, -7.46, 10.69], [-6.04, -2.1, 11.12], [-4.31, -4.92, 11.56], [-4.31, -9.95, 12.36], [-6.04, -7.18, 12.8], [-4.31, -2.51, 13.16], [-6.04, -9.31, 13.61], [-4.31, -5.86, 13.63], [-6.04, -4.3, 14.0], [-6.04, -1.31, 14.74], [-4.31, -8.74, 15.17], [-4.31, -5.76, 15.9], [-6.04, -4.19, 16.28], [-4.31, -0.75, 16.3], [-6.04, -7.54, 16.74], [-4.31, -2.87, 17.1], [-6.04, -0.11, 17.55], [-6.04, -5.13, 18.35], [-4.31, -7.9, 18.79], [-6.04, -2.51, 19.15], [-4.31, -5.77, 19.6], [-6.04, -9.22, 19.62], [-4.31, -0.73, 19.99], [-4.31, -3.72, 20.73], [-6.04, -6.34, 21.16], [-6.04, -9.33, 21.89], [-4.31, -0.83, 22.27], [-6.04, -4.28, 22.29], [-4.31, -7.54, 22.73], [-6.04, -2.15, 23.09], [-4.31, -4.92, 23.54], [-4.31, -9.84, 24.2], [-6.04, -7.13, 24.73], [-4.31, -2.51, 25.22], [-6.04, -9.29, 25.46], [-4.31, -5.9, 25.59], [-6.04, -4.37, 25.98], [-6.06, -1.19, 26.48], [-4.31, -8.61, 26.94], [-4.31, -5.79, 27.98], [-6.03, -4.16, 28.12], [-4.32, -0.69, 28.13], [-6.04, -7.65, 28.53], [-4.3, -2.89, 28.25], [-9.5, -9.92, 29.14], [-2.59, -4.76, 6.67], [-7.76, -7.88, 7.3], [-2.59, -2.56, 7.43], [-7.76, -5.68, 7.59], [-9.49, -9.07, 7.79], [-0.86, -0.7, 7.89], [-7.76, -3.58, 8.91], [-2.59, -6.24, 9.28], [-9.49, -9.35, 9.93], [-0.86, -0.83, 10.31], [-2.59, -4.28, 10.36], [-7.76, -7.46, 10.69], [-2.59, -2.1, 11.12], [-7.76, -4.92, 11.56], [-7.76, -9.95, 12.36], [-2.59, -7.18, 12.8], [-0.86, -2.51, 13.16], [-9.49, -9.31, 13.61], [-7.76, -5.86, 13.63], [-2.59, -4.3, 14.0], [-2.59, -1.31, 14.74], [-7.76, -8.74, 15.17], [-7.76, -5.76, 15.9], [-2.59, -4.19, 16.28], [-0.86, -0.75, 16.3], [-9.49, -7.54, 16.74], [-7.76, -2.87, 17.1], [-2.59, -0.11, 17.55], [-2.59, -5.13, 18.35], [-7.76, -7.9, 18.79], [-2.59, -2.51, 19.15], [-7.76, -5.77, 19.6], [-9.49, -9.22, 19.62], [-0.86, -0.73, 19.99], [-7.76, -3.72, 20.73], [-2.59, -6.34, 21.16], [-9.49, -9.33, 21.89], [-0.86, -0.83, 22.27], [-2.59, -4.28, 22.29], [-7.76, -7.54, 22.73], [-2.59, -2.15, 23.09], [-7.76, -4.92, 23.54], [-7.76, -9.85, 24.21], [-2.59, -7.12, 24.73], [-0.86, -2.51, 25.18], [-9.5, -9.29, 25.46], [-7.76, -5.91, 25.59], [-2.58, -4.37, 25.98], [-2.57, -1.19, 26.48], [-7.77, -8.64, 26.94], [-7.76, -5.82, 27.95], [-2.58, -4.17, 28.12], [-0.87, -0.71, 28.17], [-9.5, -7.66, 28.55], [-7.76, -2.91, 28.45], [-6.05, -9.9, 29.13], [-3.29, -0.95, 53.81], [-5.6, -9.0, 52.53], [-5.6, -9.0, 49.74], [-6.74, -2.96, 48.46], [-5.59, -9.0, 45.33], [-1.0, -0.96, 44.05], [-1.0, -0.95, 41.27], [-5.59, -9.0, 39.99], [-0.99, -0.95, 36.86], [-3.3, -9.0, 35.59], [-6.78, -7.0, 32.85], [-0.99, -1.0, 31.52], [-6.74, -2.96, 53.81], [-5.6, -0.96, 52.53], [-5.6, -0.95, 49.74], [-3.29, -4.97, 48.46], [-5.59, -0.95, 45.33], [-4.45, -2.97, 44.05], [-4.45, -2.96, 41.27], [-5.59, -0.95, 39.99], [-4.44, -2.97, 36.86], [-3.31, -0.95, 35.58], [-3.3, -9.06, 32.8], [-4.46, -2.99, 31.48], [-6.74, -6.99, 53.81], [-5.6, -4.98, 52.53], [-5.6, -4.97, 49.74], [-3.29, -9.0, 48.46], [-5.59, -4.98, 45.33], [-4.45, -6.99, 44.05], [-4.45, -6.99, 41.27], [-5.59, -4.97, 39.99], [-4.44, -6.99, 36.86], [-3.3, -4.98, 35.6], [-6.75, -2.98, 32.81], [-4.45, -7.01, 31.51], [-3.29, -4.98, 53.81], [-2.15, -2.97, 52.53], [-2.15, -2.96, 49.74], [-6.74, -6.99, 48.46], [-2.14, -2.97, 45.33], [-7.9, -4.98, 44.05], [-7.9, -4.97, 41.27], [-2.14, -2.96, 39.99], [-7.89, -4.98, 36.86], [-6.75, -2.97, 35.6], [-3.29, -0.95, 32.77], [-7.89, -5.01, 31.46], [-3.29, -9.0, 53.81], [-9.05, -6.99, 52.53], [-9.05, -6.99, 49.74], [-3.29, -0.95, 48.46], [-9.04, -6.99, 45.33], [-7.9, -9.0, 44.05], [-7.9, -9.0, 41.27], [-9.04, -6.99, 39.99], [-7.89, -9.0, 36.86], [-6.75, -6.98, 35.62], [-3.3, -4.97, 32.79], [-7.9, -8.95, 31.52]], "relaxed_positions_A": [[-6.04, -4.76, 6.67], [-4.31, -7.88, 7.3], [-6.04, -2.56, 7.43], [-4.31, -5.68, 7.59], [-6.04, -9.07, 7.79], [-4.31, -0.7, 7.89], [-4.31, -3.58, 8.91], [-6.04, -6.24, 9.28], [-6.04, -9.35, 9.93], [-4.31, -0.83, 10.31], [-6.04, -4.28, 10.36], [-4.31, -7.46, 10.69], [-6.04, -2.1, 11.12], [-4.31, -4.92, 11.56], [-4.31, -9.95, 12.36], [-6.04, -7.18, 12.8], [-4.31, -2.51, 13.16], [-6.04, -9.31, 13.61], [-4.31, -5.86, 13.63], [-6.04, -4.3, 14.0], [-6.04, -1.31, 14.74], [-4.31, -8.74, 15.17], [-4.31, -5.76, 15.9], [-6.04, -4.19, 16.28], [-4.31, -0.75, 16.3], [-6.04, -7.54, 16.74], [-4.31, -2.87, 17.1], [-6.04, -0.11, 17.55], [-6.04, -5.13, 18.35], [-4.31, -7.9, 18.79], [-6.04, -2.51, 19.15], [-4.31, -5.77, 19.6], [-6.04, -9.22, 19.62], [-4.31, -0.73, 19.99], [-4.31, -3.72, 20.73], [-6.04, -6.34, 21.16], [-6.04, -9.33, 21.89], [-4.31, -0.83, 22.27], [-6.04, -4.28, 22.29], [-4.31, -7.54, 22.73], [-6.04, -2.15, 23.09], [-4.31, -4.92, 23.54], [-4.32, -9.88, 24.28], [-6.04, -7.12, 24.76], [-4.31, -2.47, 25.19], [-6.04, -9.29, 25.52], [-4.31, -5.88, 25.61], [-6.04, -4.29, 26.0], [-6.06, -1.22, 26.62], [-4.32, -8.58, 27.03], [-4.31, -5.74, 28.04], [-6.04, -4.08, 28.17], [-4.32, -0.65, 28.26], [-6.03, -7.58, 28.56], [-4.31, -2.84, 28.57], [-9.5, -9.81, 29.3], [-2.59, -4.76, 6.67], [-7.76, -7.88, 7.3], [-2.59, -2.56, 7.43], [-7.76, -5.68, 7.59], [-9.49, -9.07, 7.79], [-0.86, -0.7, 7.89], [-7.76, -3.58, 8.91], [-2.59, -6.24, 9.28], [-9.49, -9.35, 9.93], [-0.86, -0.83, 10.31], [-2.59, -4.28, 10.36], [-7.76, -7.46, 10.69], [-2.59, -2.1, 11.12], [-7.76, -4.92, 11.56], [-7.76, -9.95, 12.36], [-2.59, -7.18, 12.8], [-0.86, -2.51, 13.16], [-9.49, -9.31, 13.61], [-7.76, -5.86, 13.63], [-2.59, -4.3, 14.0], [-2.59, -1.31, 14.74], [-7.76, -8.74, 15.17], [-7.76, -5.76, 15.9], [-2.59, -4.19, 16.28], [-0.86, -0.75, 16.3], [-9.49, -7.54, 16.74], [-7.76, -2.87, 17.1], [-2.59, -0.11, 17.55], [-2.59, -5.13, 18.35], [-7.76, -7.9, 18.79], [-2.59, -2.51, 19.15], [-7.76, -5.77, 19.6], [-9.49, -9.22, 19.62], [-0.86, -0.73, 19.99], [-7.76, -3.72, 20.73], [-2.59, -6.34, 21.16], [-9.49, -9.33, 21.89], [-0.86, -0.83, 22.27], [-2.59, -4.28, 22.29], [-7.76, -7.54, 22.73], [-2.59, -2.15, 23.09], [-7.76, -4.92, 23.54], [-7.77, -9.89, 24.29], [-2.59, -7.12, 24.76], [-0.86, -2.47, 25.16], [-9.5, -9.29, 25.52], [-7.76, -5.88, 25.61], [-2.58, -4.29, 26.0], [-2.57, -1.22, 26.62], [-7.77, -8.6, 27.02], [-7.76, -5.76, 28.01], [-2.58, -4.08, 28.17], [-0.87, -0.69, 28.29], [-9.5, -7.58, 28.56], [-7.76, -2.86, 28.74], [-6.05, -9.81, 29.3], [-3.28, -0.93, 53.95], [-5.59, -8.98, 52.67], [-5.59, -8.97, 49.88], [-6.73, -2.94, 48.6], [-5.59, -8.98, 45.47], [-0.99, -0.93, 44.19], [-0.99, -0.93, 41.41], [-5.58, -8.97, 40.13], [-0.98, -0.93, 37.0], [-3.3, -8.98, 35.7], [-6.77, -6.98, 32.99], [-0.97, -0.96, 31.65], [-6.73, -2.94, 53.95], [-5.59, -0.93, 52.67], [-5.59, -0.93, 49.88], [-3.28, -4.95, 48.6], [-5.59, -0.93, 45.47], [-4.44, -2.94, 44.19], [-4.44, -2.94, 41.41], [-5.58, -0.93, 40.13], [-4.44, -2.94, 37.0], [-3.29, -0.93, 35.7], [-3.28, -9.01, 32.9], [-4.44, -2.95, 31.67], [-6.73, -6.96, 53.95], [-5.59, -4.95, 52.67], [-5.59, -4.95, 49.88], [-3.28, -8.97, 48.6], [-5.59, -4.95, 45.47], [-4.44, -6.97, 44.19], [-4.44, -6.96, 41.41], [-5.58, -4.95, 40.13], [-4.44, -6.96, 37.0], [-3.29, -4.96, 35.74], [-6.75, -2.93, 32.95], [-4.44, -6.96, 31.66], [-3.28, -4.95, 53.95], [-2.14, -2.94, 52.67], [-2.14, -2.94, 49.88], [-6.73, -6.96, 48.6], [-2.13, -2.94, 45.47], [-7.89, -4.95, 44.19], [-7.89, -4.95, 41.41], [-2.13, -2.94, 40.13], [-7.89, -4.95, 37.0], [-6.74, -2.95, 35.73], [-3.26, -0.91, 32.9], [-7.88, -4.97, 31.65], [-3.28, -8.97, 53.95], [-9.04, -6.96, 52.67], [-9.04, -6.96, 49.88], [-3.28, -0.93, 48.6], [-9.04, -6.96, 45.47], [-7.89, -8.98, 44.19], [-7.89, -8.97, 41.41], [-9.03, -6.96, 40.13], [-7.89, -8.98, 37.0], [-6.74, -6.96, 35.75], [-3.29, -4.93, 32.95], [-7.88, -8.93, 31.65]], "largest_force_eV_per_A": 0.066}, "run_times": ["structure search with the learned potential PET-MAD and D3 (172 atoms): 146 s on 16 vCPUs (Intel Xeon).", "r²SCAN+rVV10 potentials and edges of a bulk crystal in our DFT code (28 atoms): 7 s on 16 vCPUs (AMD EPYC).", "HSE06 band edges of a bulk crystal in our DFT code (28 atoms): 85 s on 60 vCPUs (AMD EPYC).", "r²SCAN+rVV10 potentials and edges of a bulk crystal in our DFT code (4 atoms): 8 s on 16 vCPUs (Intel Xeon).", "HSE06 band edges of a bulk crystal in our DFT code (4 atoms): 13 s on 16 vCPUs (AMD EPYC).", "r²SCAN+rVV10 relaxation of a slab in our DFT code, 4 runs (112 to 172 atoms): 551 to 14,099 s each on 16 vCPUs (AMD EPYC, Intel Xeon).", "r²SCAN+rVV10 single point of a slab in our DFT code, 2 runs (112 to 172 atoms): 148 to 4,096 s each on 16 vCPUs (AMD EPYC, Intel Xeon).", "r²SCAN+rVV10 relaxation of a slab in our DFT code (60 atoms): 131 s on 16 vCPUs (Intel Xeon).", "r²SCAN+rVV10 single point of a slab in our DFT code (60 atoms): 99 s on 16 vCPUs (Intel Xeon)."]}